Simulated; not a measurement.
{"property": "ideal shear strength", "host": "KTaO3", "host_structure": "cubic perovskite", "load": "shear on (0 0 1) along [1 0 0]", "series": ["Ideal strengths of cubic perovskite KTaO3", "The ideal strength of cubic perovskite crystals in shear on (0 0 1) along [1 0 0]"], "definition": "The crystal's (0 0 1) planes, whose normal is z, are sheared evenly towards [1 0 0], which is x, with its atoms and the other five stresses relaxed. The ideal strength is the first peak of the true stress against the engineering strain, along a path that keeps the cell's periodicity and the symmetry that the load leaves. It is an upper bound for a crystal with no defects, and real ones usually fail far below it.", "method": "r²SCAN, PBEsol and RPBE each relaxed the crystal and followed its own path, in VASP 6.6.1 (a patched build), in a cell of 5 atoms with 256 k-points and Gaussian smearing of 0.07 eV. All values are from plane waves to 600 eV and the PAW datasets K_sv_GW, Ta_sv_GW and O_GW_new. Stresses were corrected for the basis's Pulay stress. An optimiser of ours relaxed whatever the load's symmetry leaves free, until what was left should change the stress by about 1% or 0.02 GPa, though a point, even the peak, can be some 6% high where the crystal is about to give way. The highest point was then nudged, within that symmetry, and relaxed again more tightly. A fall of under 2% or 0.03 GPa isn't counted as a peak. The peak is the highest calculated point, so its strain can be off by half a step, and its stress can be about 2% low. HSE06 is a single point at r²SCAN's peak, on 54 k-points. Its stress is the slope of its energy along that path, with r²SCAN's change to the finer mesh added, so it only estimates its own peak. The runs had no spin, and at the highest stress a start from parallel moments found no lower state. r²SCAN's path was tested near its highest stress, and further back if it was unstable there. The test took the phonons by finite displacements (Phonopy), at the 4 wavevectors of a supercell of 20 atoms with 27 k-points, and long waves in every direction from the elastic constants under that stress. It misses instabilities at other wavevectors, and any that has healed by that strain. Wavevectors are in the conventional cell's reciprocal vectors. A long wave's stiffness isn't given where a phonon at Γ is imaginary. Gaps are those on the k-mesh. There is no spin–orbit coupling, zero-point motion or temperature.", "known_errors": "On the cases calculated so far, the main method missed its check against published measurements, most of them taken from abstracts or at second hand: a crystal's lowest limit in shear differed from the stress at an indenter's first pop-in by 38% (1.9 GPa) at the median of 22 crystals, and was the higher in 12, and the order was right in 83% of the pairs whose measurements differ by over 30%. In a sample of cases, a finer k-mesh with less smearing moved most peaks by under 1%, but several metals' by up to 7%. Where a curve pauses, the mesh can also decide whether that pause counts as the first peak, and so change the value severalfold. Single points in a second code, our DFT code, on the same structures gave most peak stresses within 2%, and all over 1 GPa within 6%. Where PBEsol's peak was estimated in the same way as HSE06's, as a test, it missed that functional's own by 1% at the median, but by over 10% in a few cases.", "peak_stress_GPa": {"r2SCAN": 39.5, "PBEsol": 37.2, "RPBE": 33.3, "HSE06": 40.2}, "agreement": "The methods span 6.9 GPa, or 18% of their mean size.", "strain_at_the_peak_percent": {"r2SCAN": 38.5, "PBEsol": 38.5, "RPBE": 35.0}, "how_the_path_ends": {"r2SCAN, PBEsol and RPBE": "The stress passes through a smooth peak."}, "earlier_instability": "In r²SCAN the path becomes unstable at about 2.9% strain and 3.08 GPa, which is 8% of its highest stress, by a soft phonon at Γ. Beyond that the crystal would leave this path. It may fail there, or turn into a less symmetric form that carries more, which wasn't followed.", "peak_stress_over_modulus_under_this_load_r2SCAN": 0.367, "unstrained_crystal": {"space_group": "Pm-3m (221)", "conventional_cell_to_which_the_indices_refer": {"r2SCAN": {"a_ang": 3.99}, "PBEsol": {"a_ang": 3.987}, "RPBE": {"a_ang": 4.055}}, "modulus_under_this_load_from_the_elastic_constants_r2SCAN_GPa": 107, "the_same_from_a_parabola_through_the_path's_first_three_points_r2SCAN_GPa": 107, "structure_r2SCAN": {"cell_ang": [[3.99, 0.0, 0.0], [0.0, 3.99, 0.0], [0.0, 0.0, 3.99]], "atoms_ang": ["K 0.000 0.000 0.000", "Ta 1.995 1.995 1.995", "O 1.995 1.995 0.000", "O 0.000 1.995 1.995", "O 1.995 0.000 1.995"]}}, "path_r2SCAN": {"columns": ["strain_percent", "stress_GPa", "energy_meV_per_atom", "volume_change_percent", "strain_along_z_percent", "the_K–O_bond_that_stretches_most_ang", "gap_eV"], "rows": ["0.0 | 0.0 | 0.0 | 0.0 | 0.0 | 2.822 | 2.62", "1.4 | 1.5 | 0.8 | 0.0 | 0.0 | 2.841 | 2.59", "3.5 | 3.77 | 5.2 | 0.0 | 0.0 | 2.871 | 2.54", "7.0 | 7.61 | 21.0 | 0.0 | 0.0 | 2.921 | 2.43", "10.5 | 11.6 | 47.6 | 0.0 | 0.0 | 2.972 | 2.27", "14.0 | 15.7 | 85.5 | -0.1 | 0.1 | 3.024 | 2.07", "17.5 | 20.0 | 135.2 | -0.1 | 0.2 | 3.076 | 1.83", "21.0 | 24.5 | 197.5 | 0.0 | 0.5 | 3.129 | 1.56", "24.5 | 28.9 | 272.8 | 0.2 | 1.0 | 3.185 | 1.26", "28.0 | 33.1 | 361.0 | 0.5 | 1.8 | 3.242 | 0.93", "31.5 | 36.6 | 461.2 | 1.1 | 3.0 | 3.303 | 0.61", "35.0 | 39.0 | 570.9 | 2.0 | 4.7 | 3.368 | 0.29", "38.5 | 39.5 | 684.1 | 3.4 | 7.0 | 3.441 | 0.0", "42.0 | 38.4 | 796.0 | 5.1 | 9.6 | 3.519 | 0.0"]}, "tests_of_stability_r2SCAN": {"columns": ["strain_percent", "lowest_phonon"], "rows": ["3.5 | 0.72i THz at Γ", "7.0 | 2.29i THz at Γ", "14.0 | 5.00i THz at Γ", "21.0 | 8.43i THz at Γ", "35.0 | 16.78i THz at Γ"]}, "path_PBEsol_strain_percent_and_stress_GPa": "0.0 0.0; 1.4 1.39; 3.5 3.48; 7.0 7.02; 10.5 10.7; 14.0 14.5; 17.5 18.5; 21.0 22.7; 24.5 26.9; 28.0 30.9; 31.5 34.4; 35.0 36.5; 38.5 37.2; 42.0 36.5", "path_RPBE_strain_percent_and_stress_GPa": "0.0 0.0; 1.4 1.36; 3.5 3.41; 7.0 6.88; 10.5 10.4; 14.0 14.1; 17.5 17.9; 21.0 21.8; 24.5 25.7; 28.0 29.1; 31.5 31.8; 35.0 33.3; 38.5 33.1; 42.0 31.5", "at_the_highest_stress_r2SCAN": {"space_group": "P2/m (10)", "stresses_xx_yy_zz_yz_xz_xy_GPa_tension_positive": [0.03, -0.01, 0.05, 0.0, 39.5, 0.0], "bonds_in_the_cell_with_their_lengths_unstrained_and_here_ang": ["2 K–O: 2.82 to 3.44", "2 Ta–O: 2.00 to 2.27", "4 K–O: 2.82 to 3.02", "2 Ta–O: 2.00 to 1.99", "4 K–O: 2.82 to 2.77", "2 Ta–O: 2.00 to 1.93", "2 K–O: 2.82 to 2.43"], "structure": {"cell_ang": [[3.863, 0.0, 0.0], [0.0, 3.984, 0.0], [1.536, 0.0, 4.269]], "atoms_ang": ["K 0.000 0.000 0.000", "Ta 2.700 1.992 2.134", "O 1.932 1.992 0.000", "O 0.768 1.992 2.134", "O 2.700 0.000 2.134"]}}, "gaps_there_on_HSE06's_mesh_eV": {"HSE06": 0.81, "r2SCAN": 0.0}, "run_times": ["r²SCAN relaxation of the crystal, in VASP (5 atoms): 130 s on 16 vCPUs (Intel Xeon).", "r²SCAN relaxations along the path, in VASP (5 atoms): 587 s on 16 vCPUs (Intel Xeon).", "r²SCAN single point at the peak, and a trial of moments, in VASP (5 atoms): 154 s on 16 vCPUs (AMD EPYC).", "HSE06 single point at the peak, in VASP (5 atoms): 685 s on 32 vCPUs (AMD EPYC).", "r²SCAN single point at the peak, in VASP (5 atoms): 22 s on 16 vCPUs (AMD EPYC).", "r²SCAN phonons and stiffness of the unstrained crystal, in VASP (20 atoms): 231 s on 32 vCPUs (AMD EPYC).", "r²SCAN phonons and stiffness of the strained crystal, in VASP, 5 runs (20 atoms): 707 to 1,415 s each on 32 vCPUs (AMD EPYC).", "PBEsol relaxation of the crystal, in VASP (5 atoms): 24 s on 16 vCPUs (AMD EPYC).", "PBEsol relaxations along the path, in VASP (5 atoms): 463 s on 16 vCPUs (AMD EPYC).", "RPBE relaxation of the crystal, in VASP (5 atoms): 27 s on 16 vCPUs (Intel Xeon).", "RPBE relaxations along the path, in VASP (5 atoms): 354 s on 16 vCPUs (AMD EPYC)."]}